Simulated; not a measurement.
{"property": "how strain changes a point defect's energies", "host": "monoclinic ZrO2", "formula": "ZrO2", "defect": "La on a site of Zr paired with an interstitial F", "symbol": "La_Zr–F_i", "method": "Plane-wave PAW DFT, in a supercell of 144 sites with one k-point away from Γ, Gaussian smearing of 0.01 eV and no symmetry, at 0 K and without vibrations, dispersion or spin–orbit coupling. Each charge starts from its own lowest site, structure and spin, which a search of many sites, rebonded shapes and random moves had found in r²SCAN and HSE06, without strain and with an older build. HSE06 relaxed the atoms to 0.005 eV/Å without strain, and to 0.01 at each strain of the series. DD-r²SCAN and r²SCAN each moved the atoms again, without strain. Each method has its own lattice and elastic constants, and its cutoff's middle is 510 eV in HSE06, 570 eV in DD-r²SCAN and 570 eV in r²SCAN. DD-r²SCAN is a dielectric-dependent global hybrid on r²SCAN, whose 20.6% of exact exchange is the inverse of r²SCAN's optical permittivity. Each relaxed cell was searched for lower electronic states. A strained one starts from the unstrained structure and magnetic order, so another form may come lower under strain. Dipoles come from the stress less the perfect supercell's, averaged over the defect's own symmetry. Charged formation energies have Kumagai and Oba's correction, with r²SCAN's static permittivity and its slope in the strain. Their dipoles take the band edge's own slope, in place of the program's estimated offset.", "known_error": "Against measurements, and as a share of their mean size, HSE06 missed the volumes of 12 dopants in Si, Ge, GaAs and diamond by 20% on average, the pressure shifts of 16 levels in Si, Ge, GaAs and InP by 19%, and the traceless dipoles of 6 defects in Si and diamond by 26%, with every clear sign right. Most of those levels' shifts are largely the band's own. No other host was checked, and so no oxide or nitride.", "definitions": "Strain and stress are positive in tension. The conventional cell's a lies along x and its b in the plane of x and y, and tensors are listed as xx, yy, zz, yz, xz and xy. The elastic dipole is minus the formation energy's slope in the strain, with the atoms' chemical potentials fixed. The relaxation volume is that energy's slope in the pressure, where 1 Å³ is 6.24 meV/GPa. It's the crystal's change of volume at a fixed number of sites. An atom's listed neighbours are only its nearest, and may leave out bonds that are over about a tenth longer. A charged defect's values depend on where its electrons go, and have the Fermi level tied to the valence band's top unless they name the conduction band. Where a strain splits either edge, dipoles and slopes take its mean, while the series takes the highest valence state and the lowest conduction one. Under biaxial strain the crystal is a film on the named plane with a free face, and under uniaxial stress a bar along the named direction with free sides, both by linear elasticity. The values hold only for the printed form and its copies under the host's symmetry. Any form on an unlike site or along an unlike bond wasn't strained, though it can lie close in energy and have slopes of the other sign.", "notes": ["By the search it can also take the charge 0 and +1, at which it wasn't strained.", "At a biaxial strain of -2% in HSE06, the charge -2 may have changed its form, as an atom moved 0.50 Å and its energy is 23 meV higher than the stresses account for."], "host_crystal": {"space_group": "P2_1/c", "a_b_c_Å": {"HSE06": [5.15, 5.197, 5.323], "DD-r²SCAN": [5.135, 5.199, 5.305], "r²SCAN": [5.153, 5.225, 5.33]}, "β_in_HSE06_degrees": 99.6, "volume_per_atom_Å3": {"HSE06": 11.71, "DD-r²SCAN": 11.65, "r²SCAN": 11.8}, "bulk_modulus_GPa": {"HSE06": 203, "DD-r²SCAN": 185, "r²SCAN": 176}, "elastic_constants_in_HSE06_GPa": {"C11": 344, "C12": 177, "C13": 107, "C15": 45, "C22": 393, "C23": 170, "C25": -6, "C33": 293, "C35": 1, "C44": 87, "C46": -10, "C55": 92, "C66": 130}, "band_gap_eV": {"HSE06": 5.3, "DD-r²SCAN": 6.02, "r²SCAN": 4.15}, "gap_under_pressure_meV_per_GPa": {"HSE06": -3.6, "DD-r²SCAN": 1.9, "r²SCAN": 0.8}, "dipole_to_add_per_unit_charge_for_the_conduction_band_in_HSE06_eV": [0.1, 3.7, -3.5, 0.0, -2.1, 0.0]}, "states": [{"charge": -2, "net_spin_μB": 0, "structure_in_HSE06": {"point_group_within_0.1_Å": "1", "in_words": "One F lies between the sites, with 2 Zr at 2.24 to 2.25 Å, 4 O at 2.36 to 2.44 Å, 1 La at 2.49 Å and 1 O at 2.62 Å. One La has 7 O at 2.28 to 2.49 Å and 1 F at 2.49 Å, and lies 0.20 Å from a site of Zr, which in the perfect crystal has 7 neighbours at a mean 2.15 Å. One O has 2 Zr at 2.00 to 2.10 Å and 1 La at 2.36 Å, and lies 0.86 Å from a site of O, which in the perfect crystal has 3 neighbours at a mean 2.08 Å. The host's other largest moves are O by 0.35 Å and O by 0.35 Å.", "nearest_atoms_Å": ["La -1.26 0.63 -0.01", "O 0.16 -1.02 0.90", "F 1.06 0.33 -0.85", "Zr 1.46 -1.83 -0.39", "Zr 1.06 0.22 2.34", "Zr 1.90 0.30 -2.92", "O -0.28 2.57 -0.68", "O -2.17 -0.90 -1.51", "O 2.70 1.86 -1.63", "O -0.54 1.46 2.07", "O 0.81 -1.40 -2.44", "O -0.27 -1.03 3.28", "O 3.16 -0.78 -1.37", "O -3.05 1.91 1.11", "O -2.67 -0.92 1.33", "O -2.61 1.85 -1.71"]}, "Bader_charges_and_volumes_in_HSE06": "F -0.82 e and 9.9 Å³; La +2.19 e and 15.9 Å³; O -1.32 e and 11.8 Å³; the perfect host's O -1.36 e and 12.7 Å³; the perfect host's Zr +2.73 e and 9.8 Å³", "elastic_dipole_eV": {"HSE06": [22.9, 21.3, 16.3, 0.2, 3.4, 3.8], "DD-r²SCAN": [24.7, 20.7, 20.2, 0.2, 3.6, 3.6], "r²SCAN": [23.6, 19.8, 19.5, 0.2, 3.4, 3.4]}, "relaxation_volume_Å3": {"HSE06": 15.0, "DD-r²SCAN": 18.3, "r²SCAN": 18.5}, "relaxation_volume_with_the_Fermi_level_at_the_conduction_band_Å3": {"HSE06": 16.1, "DD-r²SCAN": 17.7, "r²SCAN": 18.2}, "slopes_of_the_formation_energy": {"meV_per_%_of_biaxial_strain": {"(0 0 1)": {"HSE06": -273, "DD-r²SCAN": -237, "r²SCAN": -225}}, "meV_per_%_of_strain_under_uniaxial_stress": {"[1 0 0]": {"HSE06": -105, "DD-r²SCAN": -130, "r²SCAN": -123}}}}], "agreement_of_the_methods": "Each of the defect's volumes and slopes has 3 methods. Of the 4 that aren't close to zero, they agree on every sign, and their range is a median 18% of the largest size.", "series_in_HSE06": {"hydrostatic_pressure": {"volume_change_%": [-1.5, 0.0, 1.5], "pressure_GPa": [2.91, 0.0, -3.05], "band_gap_eV": [5.294, 5.296, 5.311], "charge_-2": {"change_in_formation_energy_meV": [309, 0, -269], "mean_distance_from_F_to_its_2_nearest_Zr_Å": [2.234, 2.242, 2.248], "mean_distance_from_La_to_its_7_nearest_O_Å": [2.384, 2.394, 2.404]}}, "biaxial_strain_on_(0 0 1)": {"strain_%": [-2.0, -1.0, 0.0, 1.0, 2.0], "stress_GPa": [-8.19, -4.09, 0.0, 3.97, 7.74], "volume_change_per_unit_strain": 1.05, "band_gap_eV": [5.553, 5.396, 5.296, 5.226, 5.17], "rise_of_the_valence_top_beyond_its_mean_slope_meV": [-42, -12, 0, -10, -36], "charge_-2": {"change_in_formation_energy_meV": [594, 297, 0, -253, -478], "mean_distance_from_F_to_its_2_nearest_Zr_Å": [2.464, 2.25, 2.242, 2.243, 2.249], "mean_distance_from_La_to_its_7_nearest_O_Å": [2.391, 2.387, 2.394, 2.401, 2.409]}}, "uniaxial_stress_along_[1 0 0]": {"strain_%": [-1.0, 0.0, 1.0], "stress_GPa": [-2.3, 0.0, 2.43], "volume_change_per_unit_strain": 0.47, "band_gap_eV": [5.296, 5.296, 5.285], "charge_-2": {"change_in_formation_energy_meV": [108, 0, -104], "mean_distance_from_F_to_its_2_nearest_Zr_Å": [2.24, 2.242, 2.242], "mean_distance_from_La_to_its_7_nearest_O_Å": [2.393, 2.394, 2.395]}}}, "run_times": ["HSE06 relaxation and search for lower states of the perfect supercell, in the DFT code (144 atoms): 37 s on one H200.", "HSE06 relaxation and search for lower states, in the DFT code (145 atoms): 36 s on one H100.", "HSE06 relaxations and searches for lower states under strain of the perfect supercell, in the DFT code, 2 runs (144 atoms): 54 to 107 s each on one H100.", "HSE06 relaxations and searches for lower states under strain of the perfect supercell, in the DFT code (144 atoms): 51 s on one H200.", "HSE06 relaxations and searches for lower states under strain, in the DFT code (145 atoms): 221 s on one H100.", "DD-r²SCAN relaxation and search for lower states of the perfect supercell, in the DFT code (144 atoms): 49 s on one H200.", "DD-r²SCAN relaxation and search for lower states, in the DFT code (145 atoms): 46 s on one H100.", "r²SCAN relaxation and search for lower states of the perfect supercell, in the DFT code (144 atoms): 147 s on 8 vCPUs (AMD EPYC).", "r²SCAN relaxation and search for lower states, in the DFT code (145 atoms): 259 s on 8 vCPUs (AMD EPYC 9755)."]}